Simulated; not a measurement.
{"reaction": "WO2Cl2 + HCl → WO(OH)Cl3", "what": "Addition in the gas: the H–Cl bond of HCl adds across W=O, with Cl going to W.", "about": "One reaction of two uncharged molecules in the gas. The first is a precursor for atomic layer or chemical vapour deposition, a fragment of one or the product of its earlier exchanges, and the other a co-reactant, etchant, by-product or radical that it may meet. Such reactions run where doses overlap, and are only analogues of those on a surface. The reaction was listed by rule, so the same pair may react faster in another way, and its molecules may never have been made. Each is taken as a monomer, though some, such as BH3 and many of Al's, dimerise. Formulas show which atoms are joined, and no multiple bonds.", "method": {"program": "PySCF 2.15.1, in Gaussian basis sets with density fitting. Elements beyond Kr have scalar-relativistic core potentials, and lighter ones no relativity.", "search": "The learned potential OrbMol-v2 searched each molecule's shapes, conformers and spins. It sought the path from random guesses with the bonds half made, and by drawing the free molecules together, and followed each saddle down on both sides. Isomers of one complex are taken to interconvert freely.", "structures": "The lowest few forms of each molecule and the lowest path's saddles were relaxed in ωB97X-D3(BJ), in def2-TZVP with def2-SVP on C and H. So were that path's intermediates, and the reactants' complex and the deepest one where the potential binds them by over 34 kJ/mol, in one whole spin. That functional also gave the harmonic vibrations (by finite differences), the dipoles, the Mayer bond orders and the Hirshfeld charges, whose free atoms are spherical, spin-restricted Hartree–Fock ones.", "energies": "Single points on those structures in def2-TZVPD, with no counterpoise correction. ωB97M-V is the main method, and each molecule has the spin that is lowest in it. Open shells are unrestricted, and so is a singlet saddle, pair's complex or molecule with a partly filled d shell, where ωB97X-D3(BJ) finds that lower. Those states were tested for stability only in that functional, from which the others start. The d⁰ molecules of Cr, Ru and Os were tested too, unless a doubt says otherwise, but are taken as open shells only where all four functionals prefer that by 8 kJ/mol or more, since exact exchange favours it. Other singlet molecules are restricted and untested. r²SCAN has no exact exchange, and usually puts barriers too low. Spin–orbit coupling is left out, but for the levels of free O, OH and halogen atoms, which are from separate first-order PBE0 runs in our DFT code.", "CCSD(T)": "On restricted Hartree–Fock orbitals with a frozen core, in def2-TZVPP, plus MP2's change on going to def2-QZVPP. It isn't extrapolated to a complete basis. Transition metals' outer s and p shells, and the d shells of Ga to Br and In to I, are correlated in these valence bases with no counterpoise correction, which overbinds their saddles and complexes (by up to 26 kJ/mol, or 39%, in a few tests in MP2).", "thermal_terms": "Ideal gases at 1 bar, of rigid rotors with unscaled harmonic vibrations, each in one conformer. The entropy of modes under about 100 cm⁻¹ is damped by Grimme's formula. All the methods share these terms.", "rates": "Transition-state theory from the free reactants over each saddle, with Eckart's tunnelling. That is in series with their meeting, as hard spheres 5 Å across, and with the products' parting, by detailed balance with such a meeting (or for a single product, with its falling apart at kT/h). They're forward rates, in the limit of high pressure, with any complex in a steady state. An error of 10 kJ/mol changes one eightfold at 300 °C. The shared entropies' error can be tenfold too, and isn't in the spread."}, "known_errors": ["Against measurements on small molecules, ωB97M-V missed three of our five marks. Its reaction enthalpies are off by 7 kJ/mol on average (8%) in 27 cases with no transition metal, which passed, and by 20 (24%) in 14 with one, which missed. Its 16 rates of abstraction are off threefold on average, which passed. Its 12 other rates are off twentyfold, and their changes between like cases by 106%, which missed. The worst are its only two of transition metals: Ti(NMe2)4 with NH3 is ten million times too slow, for no known reason, and Fe(CO)4 with H2, which changes spin, 20,000 times too fast. Its 20 activation energies are off by 7 kJ/mol (42%), which missed. In that order CCSD(T), which lacks that Ti case, is off by 6%, 16%, elevenfold, eightfold and 21%. Four more cases have no calculated rate. Nearly all the rates are of silanes and germanes, and none is of Mo, W, Ru, Rh or Ir, nor of an exchange between centres, a silylation, an addition to an oxo or a transfer of O.", "In 47 random cases with a rate, most of them small, a separate search from other random starts gave one over ten times higher in 1 (2%), by 300,000 times, and over ten times lower in 2.", "DFT refines only the potential's lowest saddle for a stage, unless that fails. "], "molecules": {"WO2Cl2": {"spin": "singlet", "charges_e": ["W +0.78"], "dipole_D": 1.84, "symmetry_number": 2}, "HCl": {"spin": "singlet", "reacting_bonds": ["H–Cl 1.28 Å, order 0.99"], "dipole_D": 1.26, "symmetry_number": 1}, "WO(OH)Cl3": {"spin": "singlet", "reacting_bonds": ["W–Cl 2.30 Å, order 1.05", "H–O 0.96 Å, order 0.93"], "charges_e": ["W +0.74"], "dipole_D": 2.77, "symmetry_number": 1}}, "the_parted_bond_in_the_product": "H–Cl 3.26 Å, order 0.00", "reaction_enthalpy_at_298_K_kJ_mol": {"ωB97M-V": -34.7, "PW6B95-D3(BJ)": -37.5, "PBE0-D3(BJ)": -41.0, "r²SCAN-D4": -41.6, "CCSD(T)": -20.1, "range": "21.5 kJ/mol, 61% of their mean size", "signs": "agree"}, "of_which_zero_point_kJ_mol": 12.1, "reaction_entropy_at_298_K_J_mol_K": -136.4, "ωB97M-V_reaction_free_energy_at_1_bar_kJ_mol": {"100 °C": 16.6, "200 °C": 30.7, "300 °C": 44.8, "400 °C": 58.7}, "paths": [{"whole_spin": "singlet", "tries": 192, "path": "The lowest found. A lower one may exist.", "stages": [{"saddle_between": "the reactants' complex and the product, by descents in DFT", "imaginary_mode_cm-1": "1190i", "enthalpy_over_the_free_reactants_at_298_K_kJ_mol": {"ωB97M-V": 37.5, "PW6B95-D3(BJ)": 35.6, "PBE0-D3(BJ)": 26.3, "r²SCAN-D4": 21.6, "CCSD(T)": 42.7, "range": "21.1 kJ/mol, 64% of their mean size", "signs": "agree"}, "of_which_zero_point_kJ_mol": 0.1, "entropy_at_298_K_J_mol_K": -145.3, "parting": ["H–Cl 1.56 Å, order 0.50"], "forming": ["W–Cl 2.75 Å, order 0.44", "H–O 1.23 Å, order 0.41"], "charge_on_the_first_reactants_atoms_e": 0.1, "structure_Å": "W 0.00 0.00 0.00; Cl -0.48 0.74 2.06; Cl -1.68 -0.85 -1.21; O 1.20 0.94 -0.90; O 0.84 -1.40 0.37; Cl -1.01 2.43 -0.81; H 0.43 1.87 -1.07"}]}], "rates": {"°C": [100, 200, 300, 400], "log10_rate_constant_cm3_per_molecule_and_s": {"ωB97M-V": [-18.8, -17.7, -17.0, -16.4], "PW6B95-D3(BJ)": [-18.6, -17.5, -16.8, -16.2], "PBE0-D3(BJ)": [-17.3, -16.5, -15.9, -15.5], "r²SCAN-D4": [-16.6, -16.0, -15.5, -15.2], "CCSD(T)": [-19.6, -18.3, -17.4, -16.8], "range": [3.0, 2.3, 1.9, 1.6]}, "ωB97M-V_log10_chance_per_collision": [-9.4, -8.4, -7.6, -7.1], "ωB97M-V_limited_at_300_°C_by": "a saddle", "ωB97M-V_tunnelling_factor_at_the_highest_saddle": [2.7, 1.8, 1.5, 1.3]}, "doubts": ["A single product has to lose its energy in collisions, so at a reactor's low pressure the rate can be far lower, or the product may fall apart in another way.", "Some of these results are doubtful; see the notes after them."], "notes_on_the_results": {"doubts": ["On the potential the singlet saddle's descent towards the products stops in a strained form, about 39 kJ/mol over them. The way between the two wasn't sought, so the barrier may be higher."]}, "run_times": ["search over shapes, conformers and spins, with the learned potential OrbMol-v2, 3 runs (2 to 7 atoms): 10 to 25 s each on 4 vCPUs (AMD EPYC, Intel Xeon).", "ωB97X-D3(BJ) relaxations and vibrations, and single points in four functionals, in PySCF, 2 runs (5 to 7 atoms): 180 to 352 s each on 8 vCPUs (AMD EPYC).", "ωB97X-D3(BJ) relaxations and vibrations, and single points in four functionals, in PySCF (2 atoms): 8 s on 4 vCPUs (AMD EPYC).", "search for a reaction's path, with the learned potential OrbMol-v2, 2 runs (7 atoms): 204 to 235 s each on 16 vCPUs (AMD EPYC).", "ωB97X-D3(BJ) saddle search and vibrations, and single points in four functionals, in PySCF (7 atoms): 1,005 s on 8 vCPUs (AMD EPYC).", "CCSD(T) in a triple-zeta basis, and MP2 in that and a quadruple-zeta one, in PySCF, 2 runs (7 atoms): 439 to 674 s each on 16 vCPUs (AMD EPYC, Intel Xeon).", "CCSD(T) in a triple-zeta basis, and MP2 in that and a quadruple-zeta one, in PySCF (5 atoms): 248 s on 8 vCPUs (AMD EPYC).", "CCSD(T) in a triple-zeta basis, and MP2 in that and a quadruple-zeta one, in PySCF (2 atoms): 4 s on 4 vCPUs (AMD EPYC)."]}